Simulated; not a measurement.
{"series": "Adsorption of the dimethylaminosilanes on W(110), with half a layer of O in threefold hollows (2×1)", "what_changes": "the number of amino groups", "about": "These values are gathered from the members' own records, and the series may have further members that aren't given here. A pair of members is compared in the methods that have both. The methods disagree on it if two put it in opposite orders, each by more than any stated margin, and it's otherwise too close to tell if one is within that margin. Signs are counted likewise. A percentage is null where the mean size is within the margin. Agreement between methods doesn't show that they're right.", "quantities": [{"quantity": "adsorption energy, in eV", "methods_and_checks": ["Plane-wave PAW DFT, with one adsorbate in a periodic slab's cell. A learned potential proposed the poses, r²SCAN+rVV10 relaxed the best, and the other functionals took its lowest structure, which they relaxed again on metals and left as it was elsewhere, so another form may be lower in them. Each value is for the lowest structure found in which the adsorbate stays whole, counted from the clean slab and the free adsorbate, and is negative for binding. A member that reacted in every start, or in effect in its lowest structure, is missing. Reactions weren't searched for and no barrier was calculated, so a member with no remark on a lower product may be only metastable too. Members can also differ in their cell, as each one's coverage shows, and unlike surfaces in their slab's thickness and in how fully they're ended."], "members": [{"member": "SiH3(NMe2)", "note": "0.9 per nm²; Si bonded to the surface's W at 2.52 Å, with 1 Si–H bond much stretched; the search also met a lower product of a reaction, at -1.88 eV in r²SCAN+rVV10; its class is unchecked against measurements; its own record has a doubt", "r²SCAN+rVV10": -1.66, "vdW-DF2": -0.42}, {"member": "SiH(NMe2)3", "note": "0.9 per nm²; N bonded to the surface's W at 2.29 Å; the search also met a lower product of a reaction, at -2.03 eV in r²SCAN+rVV10; its class is unchecked against measurements", "r²SCAN+rVV10": -1.35, "rev-vdW-DF2": -1.04, "vdW-DF2": -0.25}], "agreement": {"margin": 0.05, "all methods": {"on_each_member's_sign": {"agree": 2, "disagree": 0}, "on_each_pair's_order": {"agree": 1, "disagree": 0}}, "vdW-DF2 against r²SCAN+rVV10": {"on_each_member's_sign": {"agree": 2, "disagree": 0}, "on_each_pair's_order": {"agree": 1, "disagree": 0}, "mean_difference": 1.17, "mean_absolute_difference_as_percent_of_the_mean_size": 77.7, "mean_absolute_difference_in_changes_between_members_as_percent_of_their_mean_size": 45.2}}}]}